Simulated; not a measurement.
{"formula": "Rb3Tl3PtO8", "space_group": "R-3m", "property": "orbital make-up of the electronic states", "method": {"name": "r²SCAN, with Löwdin's projections of the states", "program": "our DFT code", "known_error": "In our tests on 61 crystals, our DFT code and VASP agreed within 0.05 eV on a centre and 1 point on a share nine times in ten, but another choice of orbitals often changes a share by 10 to 60% of itself, and typically moves a centre by 0.1 eV, or by 0.3 for an early metal's d and 0.7 for a metal's p."}, "notes": ["Our DFT code projects the states on free atoms' orbitals, made orthogonal by Löwdin's method, and our own script averages over energy, so counts and shares are approximate.", "A shell's centre is the mean energy of the middle 80% of its filled states, over all its element's atoms, and its marks are the means around their 10% and 90% points. Its count includes its share of the bonds, so a formally empty shell has one too.", "What a shell has below the lowest energy that is counted, as in the 2s bands of N, O and F, is left out, so its count can be short.", "Energies are from the valence-band top, and states are counted down to −12 eV, or −17 for Rb 4p and Tl 6s. A shell may have gaps between its marks, so its centre is a mean and needn't be a level. Weight in a distant band can pull a mark far out, and the centre too.", "The shares of the highest filled and the lowest empty state are means over any states that are degenerate with them. Those within 0.3 eV can differ, since a flatter band nearby can outweigh that state.", "These states are calculated without spin–orbit coupling, which would split Pt 5d, Rb 4p and Tl 6p.", "The remaining notes are on the crystal's structure and ground state.", "In our tests on compounds of Rh, Ir, Pd, Pt or Au with oxygen or a halogen, the gap in r²SCAN was typically 30 to 50% narrower than HSE06's, which may itself be too wide.", "With spin–orbit coupling a gap in r²SCAN is usually too narrow, so it needn't be nearer the real one than the gap without."], "caution": "Some of these results are doubtful; see the notes after them.", "structure": {"cell": {"a": 6.792, "c": 19.375}, "sites": [["Rb", "9d", 0.5, 0, 0.5], ["Tl", "9e", 0.5, 0, 0], ["Pt", "3a", 0, 0, 0], ["O", "6c", 0, 0, 0.2724], ["O", "18h", 0.1473, 0.8527, 0.055]], "relaxed_in": "r²SCAN", "starting_structure": "a guess, made by putting other elements into another crystal's structure, and relaxing or resizing it with learned potentials"}, "values": {"filled_shells": {"Rb 4p": {"electrons_per_atom": 5.9, "centre_eV": -10.33, "lower_mark_eV": -11.1, "upper_mark_eV": -9.8}, "Tl 6s": {"electrons_per_atom": 0.9, "centre_eV": -5.29, "lower_mark_eV": -6.2, "upper_mark_eV": -2.5}, "Tl 6p": {"electrons_per_atom": 0.7, "centre_eV": -3.23, "lower_mark_eV": -6.7, "upper_mark_eV": -1.1}, "Pt 5d": {"electrons_per_atom": 7.6, "centre_eV": -3.41, "lower_mark_eV": -5.7, "upper_mark_eV": -0.3}, "O 2p": {"electrons_per_atom": 5.0, "centre_eV": -2.49, "lower_mark_eV": -5.6, "upper_mark_eV": -0.7}}, "shares_within_0.3_eV_of_the_valence_band_top_percent": {"O 2p": 63, "Pt 5d": 29, "Tl 6s": 2, "Tl 6p": 1, "the rest": 5}, "shares_within_0.3_eV_of_the_conduction_band_bottom_percent": {"O 2p": 36, "Tl 6s": 16, "Pt 5d": 8, "the rest": 40}, "shares_of_the_highest_filled_state_percent": {"O 2p": 72, "Pt 5d": 21, "Tl 6s": 3, "the rest": 5}, "shares_of_the_lowest_empty_state_percent": {"O 2p": 32, "Tl 6s": 14, "Pt 5d": 10, "the rest": 45}}, "ground_state": {"method": "r²SCAN", "program": "our DFT code", "energy_above_hull_meV_per_atom": 1, "magnetic_order": "none"}, "notes_on_the_results": {"notes": ["The highest energy at which Rb 4p holds most of the states is −9.75 eV, with no empty range between that and the next filled states.", "The rest of the states lies in shells that aren't named, such as most elements' outer s, or in no orbital, as between the atoms. At the conduction-band bottom it is so large that the named shells are a poor description. Most metals' empty p shells aren't projected on, so their neighbours' counts and shares take in part of that weight."]}, "run_times": {"this_property": ["Our DFT code, r²SCAN single point with density of states (15 atoms, 5×5×5 k-mesh, 10×10×10 k-mesh for the density of states): 19 s on 16 vCPUs (AMD EPYC)."]}}